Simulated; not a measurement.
{"formula": "CuCo4AlSe8", "space_group": "F-43m", "property": "Bader charges", "method": {"name": "r²SCAN, with Bader's analysis of the density", "program": "our DFT code", "known_error": "In our tests on over 100 crystals, our DFT code's and VASP's mean charges of an element differed by 0.01 e in the median, and by about 0.3 e at most, in perchlorates, where our DFT code's match a calculation with all the electrons."}, "notes": ["Sites are numbered by element in the order of the structure's list, and are given only where an element's atoms differ by 0.05 e or more.", "A Bader charge is not an oxidation state: in a salt it's usually smaller, and in an alloy it also counts how the atoms share the space.", "Our own script averages the atoms' charges, and gives any maximum of the density on a bond between two like atoms of a non-metal or metalloid to those atoms.", "The remaining notes are on the crystal's structure and ground state.", "r²SCAN puts Cu's and Ag's filled d levels too high, so such a compound's gap is typically 0.6 to 1.1 eV too narrow, and can close."], "structure": {"cell": {"a": 10.072}, "sites": [["Cu", "4a", 0, 0, 0], ["Co", "16e", 0.6278, 0.6278, 0.6278], ["Al", "4c", 0.25, 0.25, 0.25], ["Se", "16e", 0.3876, 0.3876, 0.3876], ["Se", "16e", 0.8614, 0.8614, 0.8614]], "relaxed_in": "r²SCAN", "starting_structure": "a guess, made by putting other elements into a structure that a learned potential had relaxed, and scaling its cell"}, "values": {"mean_charges_e": {"Cu": 0.44, "Co": 0.63, "Al": 2.18, "Se": -0.64}, "charges_of_unlike_sites_e": {"Se1": -0.86, "Se2": -0.42}, "mean_basin_volumes_Å3": {"Cu": 15.5, "Co": 10.3, "Al": 6.6, "Se": 24.0}}, "ground_state": {"method": "r²SCAN", "program": "our DFT code", "energy_above_hull_meV_per_atom": 16, "magnetic_order": "none"}, "run_times": {"this_property": ["Our DFT code, r²SCAN single point with Bader charges (14 atoms, 6×6×6 k-mesh): 39 s on 4 vCPUs (AMD EPYC)."]}}